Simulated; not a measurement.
{"material": "Pm-3m LaPd₃(111) on P6₃/m Si₃N₄(10-10)", "family": "metals on semiconductors and insulators", "design": {"substrate": "Si3N4", "film": "LaPd3", "fit": 1}, "method": "One abrupt interface between two stoichiometric slabs in vacuum, at 0 K, with the film strained to the substrate. Indices are on the axes of each space group's standard setting. Each crystal was relaxed beforehand in r²SCAN+rVV10 in VASP. The learned potential PET-MAD ranked its faces and endings, and with D3 chose the arrangement, and but for magnetic metals and some other magnets set the film's thinning and inner displacements and each slab's far face, which DFT holds as they are. r²SCAN+rVV10 in our DFT code (PAW, 480 eV, dipole correction) relaxed up to 6 Å on each side of the interface, and the same atoms of each slab alone, for up to three pairs of endings. The values are those of the pair with the highest work of separation less the cost of its two cuts, which is the potential's less what the bare slabs gain in DFT. Band edges are those of the unstrained bulk crystals in HSE06, plus any spin–orbit shift from r²SCAN in VASP, lined up by the atoms' potentials in each slab's middle, and followed to the interface along any field there.", "check_against_measurements": {"summary": "The barriers were compared with published measurements on 249 pairs, whatever face was measured and with a pair's two barriers related by its measured gap, and were 0.45 eV off for electrons and 0.53 for holes (root mean square), with the largest misses on wide gaps. Their differences between two substrates under one metal beat predicting none, though for electrons only narrowly without the gaps of over 5 eV, but those between two metals on one substrate didn't: they were 0.44 eV off against 0.38, though 70% of those measured at 0.2 eV or more had the right sign. The works were compared with those of 62 pairs, mostly from liquid drops on ceramics or glass and then raised by 28% (the median by which the solid metals' calculated surface energies exceed their liquids' measured surface tensions), and were 0.76 J/m² too high on average, most of all on nitrides, SiC and diamond, and their differences were worse than predicting none (1.04 against 0.54 J/m²). The dipole is unchecked. Where two metals' barriers were calculated to differ by 0.65 eV or more, the measured difference was typically a third of that, so a ranking of metals is the calculation's, and may not hold in real contacts. The 25 electron barriers that were calculated at 0.6 eV or less, with 1.5 eV or more for holes, were 0.5 eV too low on average. About a fifth of the library was added after this comparison: most of its magnets, ordered alloys and semimetals, every crystal of over 24 atoms, and those with Pr, Nd or a noble gas. Eleven electron barriers with those metals, seven of them Cr's, were then 0.77 eV off, or 0.43 without Cr on BN, which was 2.2 eV too low. Three more were stopped unfinished.", "properties": {"electron barrier": {"bar": "missed, with an error in a change of substrate of 0.63 eV, against a bar of 0.40 and 1.31 for predicting no change", "least_change_taken_as_resolved": "0.65 eV"}, "hole barrier": {"bar": "missed, with an error in a change of substrate of 0.80 eV, against a bar of 0.40 and 1.71 for predicting no change", "least_change_taken_as_resolved": "0.8 eV"}}, "failed": {"a barrier's change between two metals on one substrate": "an error of 0.44 eV, against a bar of 0.40 and 0.38 for predicting no change", "work of separation": "an error in a change of 1.04 J/m², against a bar of 0.45 and 0.54 for predicting no change"}}, "known_limit": "Against measurements of liquid metals on crystals with a gap, this method's works of separation did worse than predicting no change. They are those of ideal, clean faces, and can be many times the measured ones, above all on diamond, SiC and nitrides.", "warnings": ["Nothing tests how far the two crystals would react in time, or whether this interface could be grown. Other faces, endings or oxygen contents can give very different values."], "caution": "Some of these results are doubtful; see the notes after them.", "substrate": {"formula": "Si3N4", "space_group": "P6_3/m", "lattice_lengths_A": [7.597, 7.597, 2.903], "face": "(10-10)", "cells_in_the_ending": 1, "outer_planes_before_relaxing": "Si, N₃ at 0.6 Å, Si at 1.1 Å, Si at 1.5 Å", "on_the_relaxed_bare_face": "each element's outermost atom lies at a depth of 0.0 Å for N and 0.1 Å for Si", "hse06_gap_eV": 5.79, "r2scan_rvv10_gap_without_spin_orbit_coupling_eV": 4.97, "spin_orbit_coupling_included": false, "bare_ionisation_energy_eV": 7.54, "bare_electron_affinity_eV": 1.75}, "film": {"formula": "LaPd3", "space_group": "Pm-3m", "lattice_lengths_A": [4.184, 4.184, 4.184], "face": "(111)", "cells_in_the_ending": 1, "outer_planes_before_relaxing": "LaPd₃, LaPd₃ at 2.4 Å", "on_the_relaxed_bare_face": "each element's outermost atom lies at a depth of 0.0 Å for La and 0.3 Å for Pd", "note": "The lattice lengths are the unstrained crystal's, and the bare levels the strained film's.", "bare_work_function_eV": 3.61}, "fit": "3 cells of LaPd₃(111) on 4 of Si₃N₄(10-10), with [10-1] along [0001], in 88.2 Å² and 228 atoms; the film is strained by −1.2% and −1.9% in the plane and +1.6% along its normal", "values": {"electron_barrier_eV": 3.56, "hole_barrier_eV": 2.23, "work_of_separation_J_per_m2": 2.35, "shortest_distance_across_A": 2.29, "interface_dipole_eV": -1.7}, "standard_errors": {}, "definitions": {"electron_barrier_eV": "The substrate's conduction edge less the Fermi level.", "hole_barrier_eV": "The Fermi level less the substrate's valence edge.", "work_of_separation_J_per_m2": "The energy to part the interface into two relaxed slabs, with the film still strained.", "shortest_distance_across_A": "The shortest distance between an atom of the substrate and one of the film.", "interface_dipole_eV": "How far joining raises the film's levels against the substrate's, from where a common vacuum level puts them."}, "search": ["the learned potential PET-MAD, with D3's dispersion, relaxed 32 placings, and has a work of separation of 2.44 J/m² for this one", "Si₃N₄ ends, before relaxing and in one cell of its face, in Si, N₃ at 0.6 Å, Si at 1.1 Å, Si at 1.5 Å", "LaPd₃ ends, before relaxing and in one cell of its face, in LaPd₃, LaPd₃ at 2.4 Å"], "other_endings": [], "bonding": "shortest distance across 2.29 Å (Pd–Si, the film's atom first); contacts within 1.17 times their covalent radii and 0.7 Å of both atoms' shortest: Pd–Si 5.7 per nm² at 2.29–2.51 Å, La–N 11.3 per nm² at 2.50–3.07 Å, La–Si 4.5 per nm² at 3.11–3.18 Å", "structure": {"cell_A": [[-5.805, 0.0, 0.0], [-2.903, -15.194, 0.0], [0.0, 0.0, 43.2]], "symbols": "Si N N N Si Si N N Si Si N N N Si Si N N N Si Si N N Si Si N N N Si Si N N N Si Si N N Si Si N N N Si Si N N N Si Si N N Si Si N N N Si Si N N N Si Si N N Si Si N N N Si Si N N N Si Si N N Si Si N N N Si Si N N N Si Si N N Si Si N N N Si Si N N N Si Si N N Si Si N N N Si Si N N N Si Si N N Si Si N N N Si Si N N N Si Si N N Si Si N N N Si Si N N N Si Si N N Si Si N N N Si Si N N N Si Si N N Si Si N N N Si La Pd Pd Pd La Pd Pd Pd La Pd Pd Pd La Pd Pd Pd La Pd Pd Pd La Pd Pd Pd La Pd Pd Pd La Pd Pd Pd La Pd Pd Pd La Pd Pd Pd La Pd Pd Pd La Pd Pd Pd La Pd Pd Pd La Pd Pd Pd La Pd Pd Pd", "substrate_atoms": 168, "positions_from_the_learned_potential_A": [[-5.08, -0.23, 6.72], [-3.63, -3.8, 6.54], [-3.63, -1.03, 6.66], [-5.08, -6.21, 6.85], [-3.63, -5.27, 7.25], [-3.63, -2.59, 7.62], [-5.08, -2.32, 8.57], [-3.63, -5.25, 9.01], [-5.08, -5.19, 9.95], [-5.08, -2.2, 10.31], [-3.63, -1.36, 10.75], [-5.08, -6.58, 10.97], [-5.08, -3.79, 10.97], [-3.63, -7.38, 11.46], [-5.08, -4.01, 12.7], [-3.63, -0.0, 13.18], [-3.63, -4.82, 13.2], [-5.08, -2.43, 13.4], [-3.63, -1.59, 13.85], [-3.63, -6.22, 14.22], [-5.08, -6.19, 15.17], [-3.63, -1.41, 15.57], [-5.08, -1.38, 16.52], [-5.08, -6.0, 16.89], [-3.63, -5.17, 17.34], [-5.08, -2.78, 17.54], [-5.08, -7.6, 17.56], [-3.63, -3.58, 18.04], [-5.08, -0.22, 19.28], [-3.63, -3.81, 19.75], [-3.63, -1.02, 19.76], [-5.08, -6.24, 20.01], [-3.63, -5.39, 20.46], [-3.63, -2.43, 20.77], [-5.07, -2.36, 21.71], [-3.63, -5.15, 22.17], [-5.09, -5.03, 23.13], [-5.06, -2.18, 23.44], [-3.63, -1.26, 23.82], [-5.05, -6.45, 24.19], [-5.07, -3.69, 24.18], [-3.63, -7.4, 24.64], [-2.18, -0.23, 6.72], [-6.53, -3.8, 6.54], [-0.73, -1.03, 6.66], [-2.18, -6.21, 6.85], [-6.53, -5.27, 7.25], [-0.73, -2.59, 7.62], [-2.18, -2.32, 8.57], [-6.53, -5.25, 9.01], [-2.18, -5.19, 9.95], [-2.18, -2.2, 10.31], [-0.73, -1.36, 10.75], [-2.18, -6.58, 10.97], [-2.18, -3.79, 10.97], [-6.53, -7.38, 11.46], [-2.18, -4.01, 12.7], [-0.73, -0.0, 13.18], [-6.53, -4.82, 13.2], [-2.18, -2.43, 13.4], [-0.73, -1.59, 13.85], [-6.53, -6.22, 14.22], [-2.18, -6.19, 15.17], [-0.73, -1.41, 15.57], [-2.18, -1.38, 16.52], [-2.18, -6.0, 16.89], [-6.53, -5.17, 17.34], [-2.18, -2.78, 17.54], [-2.18, -7.6, 17.56], [-0.73, -3.58, 18.04], [-2.18, -0.22, 19.28], [-6.53, -3.81, 19.75], [-0.73, -1.01, 19.78], [-2.18, -6.24, 20.01], [-6.53, -5.4, 20.45], [-0.73, -2.43, 20.78], [-2.18, -2.36, 21.71], [-6.53, -5.16, 22.17], [-2.17, -5.02, 23.13], [-2.2, -2.18, 23.44], [-0.73, -1.17, 23.71], [-2.2, -6.45, 24.19], [-2.19, -3.69, 24.18], [-6.53, -7.28, 24.7], [-5.08, -7.83, 6.72], [-3.63, -11.4, 6.54], [-3.63, -8.63, 6.66], [-5.08, -13.8, 6.85], [-3.63, -12.86, 7.25], [-3.63, -10.19, 7.62], [-5.08, -9.92, 8.57], [-3.63, -12.85, 9.01], [-5.08, -12.78, 9.95], [-5.08, -9.79, 10.31], [-3.63, -8.96, 10.75], [-5.08, -14.18, 10.97], [-5.08, -11.39, 10.97], [-3.63, -14.98, 11.46], [-5.08, -11.61, 12.7], [-3.63, -7.6, 13.18], [-3.63, -12.42, 13.2], [-5.08, -10.03, 13.4], [-3.63, -9.19, 13.85], [-3.63, -13.82, 14.22], [-5.08, -13.79, 15.17], [-3.63, -9.0, 15.57], [-5.08, -8.97, 16.52], [-5.08, -13.6, 16.89], [-3.63, -12.77, 17.34], [-5.08, -10.37, 17.54], [-5.08, -15.19, 17.56], [-3.63, -11.18, 18.04], [-5.08, -7.81, 19.28], [-3.63, -11.43, 19.79], [-3.63, -8.63, 19.74], [-5.09, -13.84, 20.04], [-3.63, -13.02, 20.45], [-3.63, -10.0, 20.76], [-5.08, -9.97, 21.69], [-3.63, -13.05, 22.29], [-5.15, -12.55, 23.22], [-5.07, -9.72, 23.4], [-3.63, -8.84, 23.74], [-5.09, -14.07, 24.12], [-5.09, -11.21, 24.19], [-3.63, -14.66, 23.43], [-2.18, -7.83, 6.72], [-6.53, -11.4, 6.54], [-6.53, -8.63, 6.66], [-7.98, -13.8, 6.85], [-6.53, -12.86, 7.25], [-6.53, -10.19, 7.62], [-2.18, -9.92, 8.57], [-6.53, -12.85, 9.01], [-7.98, -12.78, 9.95], [-2.18, -9.79, 10.31], [-6.53, -8.96, 10.75], [-7.98, -14.18, 10.97], [-2.18, -11.39, 10.97], [-6.53, -14.98, 11.46], [-7.98, -11.61, 12.7], [-6.53, -7.6, 13.18], [-6.53, -12.42, 13.2], [-2.18, -10.03, 13.4], [-6.53, -9.19, 13.85], [-6.53, -13.82, 14.22], [-7.98, -13.79, 15.17], [-6.53, -9.0, 15.57], [-2.18, -8.97, 16.52], [-7.98, -13.6, 16.89], [-6.53, -12.77, 17.34], [-2.18, -10.37, 17.54], [-7.98, -15.19, 17.56], [-6.53, -11.18, 18.04], [-2.18, -7.81, 19.28], [-6.53, -11.41, 19.74], [-6.53, -8.62, 19.75], [-7.97, -13.84, 20.04], [-6.53, -12.97, 20.46], [-6.53, -10.02, 20.76], [-2.17, -9.97, 21.69], [-6.53, -12.7, 22.18], [-7.91, -12.55, 23.23], [-2.19, -9.72, 23.4], [-6.53, -8.85, 23.88], [-7.97, -14.07, 24.12], [-2.17, -11.21, 24.19], [-6.53, -14.94, 24.64], [-3.63, -8.48, 36.66], [-2.17, -5.95, 36.36], [-6.53, -8.46, 36.36], [-5.1, -5.95, 36.36], [-3.63, -5.09, 34.0], [-5.05, -7.64, 34.03], [-6.53, -5.06, 34.03], [-2.21, -7.64, 34.03], [-6.53, -6.77, 31.57], [-2.18, -9.31, 31.57], [-3.63, -6.77, 31.57], [-5.08, -9.31, 31.57], [-3.63, -8.46, 29.16], [-2.22, -5.92, 29.11], [-6.53, -8.47, 29.05], [-5.04, -5.92, 29.11], [-3.63, -4.66, 26.0], [-5.07, -7.53, 26.72], [-3.63, -10.13, 26.83], [-2.18, -7.54, 26.72], [-6.54, -13.54, 36.66], [-5.07, -11.01, 36.36], [-3.63, -13.52, 36.36], [-2.19, -11.01, 36.36], [-6.53, -10.15, 34.0], [-7.96, -12.7, 34.03], [-3.63, -10.12, 34.03], [-5.11, -12.7, 34.03], [-3.63, -11.84, 31.57], [-5.08, -14.37, 31.57], [-6.53, -11.84, 31.57], [-7.98, -14.37, 31.57], [-6.53, -13.48, 29.21], [-5.11, -10.96, 29.13], [-3.63, -13.55, 29.19], [-2.15, -10.95, 29.13], [-6.53, -10.38, 26.16], [-8.04, -12.68, 26.87], [-3.63, -0.07, 26.9], [-5.04, -12.68, 26.87], [-0.73, -3.41, 36.66], [-5.07, -0.88, 36.36], [-3.63, -3.39, 36.36], [-2.19, -0.88, 36.36], [-0.73, -0.02, 34.0], [-2.15, -2.57, 34.03], [-6.53, -15.19, 34.03], [-5.11, -2.57, 34.03], [-3.63, -1.71, 31.57], [-5.08, -4.24, 31.57], [-0.73, -1.71, 31.57], [-2.18, -4.24, 31.57], [-0.73, -3.43, 29.17], [-5.11, -0.84, 29.19], [-3.63, -3.43, 29.13], [-2.14, -0.84, 29.19], [-3.63, -15.15, 26.52], [-2.17, -2.41, 26.86], [-6.53, -5.06, 26.85], [-5.09, -2.41, 26.86]], "relaxed_positions_A": [[-5.08, -0.23, 6.72], [-3.63, -3.8, 6.54], [-3.63, -1.03, 6.66], [-5.08, -6.21, 6.85], [-3.63, -5.27, 7.25], [-3.63, -2.59, 7.62], [-5.08, -2.32, 8.57], [-3.63, -5.25, 9.01], [-5.08, -5.19, 9.95], [-5.08, -2.2, 10.31], [-3.63, -1.36, 10.75], [-5.08, -6.58, 10.97], [-5.08, -3.79, 10.97], [-3.63, -7.38, 11.46], [-5.08, -4.01, 12.7], [-3.63, 0.0, 13.18], [-3.63, -4.82, 13.2], [-5.08, -2.43, 13.4], [-3.63, -1.59, 13.85], [-3.63, -6.22, 14.22], [-5.08, -6.19, 15.17], [-3.63, -1.41, 15.57], [-5.08, -1.38, 16.52], [-5.08, -6.0, 16.89], [-3.63, -5.17, 17.34], [-5.08, -2.78, 17.54], [-5.08, -7.6, 17.56], [-3.63, -3.58, 18.04], [-5.08, -0.22, 19.28], [-3.63, -3.81, 19.75], [-3.63, -1.02, 19.75], [-5.08, -6.24, 19.99], [-3.63, -5.39, 20.46], [-3.63, -2.42, 20.78], [-5.08, -2.36, 21.72], [-3.63, -5.19, 22.17], [-5.09, -5.08, 23.14], [-5.06, -2.22, 23.46], [-3.63, -1.3, 23.86], [-5.05, -6.48, 24.21], [-5.07, -3.74, 24.17], [-3.63, -7.44, 24.72], [-2.18, -0.23, 6.72], [-6.53, -3.8, 6.54], [-0.73, -1.03, 6.66], [-2.18, -6.21, 6.85], [-6.53, -5.27, 7.25], [-0.73, -2.59, 7.62], [-2.18, -2.32, 8.57], [-6.53, -5.25, 9.01], [-2.18, -5.19, 9.95], [-2.18, -2.2, 10.31], [-0.73, -1.36, 10.75], [-2.18, -6.58, 10.97], [-2.18, -3.79, 10.97], [-6.53, -7.38, 11.46], [-2.18, -4.01, 12.7], [-0.73, 0.0, 13.18], [-6.53, -4.82, 13.2], [-2.18, -2.43, 13.4], [-0.73, -1.59, 13.85], [-6.53, -6.22, 14.22], [-2.18, -6.19, 15.17], [-0.73, -1.41, 15.57], [-2.18, -1.38, 16.52], [-2.18, -6.0, 16.89], [-6.53, -5.17, 17.34], [-2.18, -2.78, 17.54], [-2.18, -7.6, 17.56], [-0.73, -3.58, 18.04], [-2.18, -0.22, 19.28], [-6.53, -3.81, 19.75], [-0.73, -1.01, 19.77], [-2.18, -6.24, 19.99], [-6.53, -5.4, 20.45], [-0.73, -2.43, 20.79], [-2.18, -2.36, 21.72], [-6.53, -5.2, 22.17], [-2.17, -5.08, 23.14], [-2.2, -2.22, 23.46], [-0.73, -1.22, 23.75], [-2.2, -6.48, 24.21], [-2.19, -3.74, 24.17], [-6.53, -7.31, 24.75], [-5.08, -7.83, 6.72], [-3.63, -11.4, 6.54], [-3.63, -8.63, 6.66], [-5.08, -13.8, 6.85], [-3.63, -12.86, 7.25], [-3.63, -10.19, 7.62], [-5.08, -9.92, 8.57], [-3.63, -12.85, 9.01], [-5.08, -12.78, 9.95], [-5.08, -9.79, 10.31], [-3.63, -8.96, 10.75], [-5.08, -14.18, 10.97], [-5.08, -11.39, 10.97], [-3.63, -14.98, 11.46], [-5.08, -11.61, 12.7], [-3.63, -7.6, 13.18], [-3.63, -12.42, 13.2], [-5.08, -10.03, 13.4], [-3.63, -9.19, 13.85], [-3.63, -13.82, 14.22], [-5.08, -13.79, 15.17], [-3.63, -9.0, 15.57], [-5.08, -8.97, 16.52], [-5.08, -13.6, 16.89], [-3.63, -12.77, 17.34], [-5.08, -10.37, 17.54], [-5.08, -15.19, 17.56], [-3.63, -11.18, 18.04], [-5.08, -7.81, 19.28], [-3.63, -11.42, 19.78], [-3.63, -8.63, 19.74], [-5.08, -13.84, 20.03], [-3.63, -13.02, 20.45], [-3.63, -10.0, 20.77], [-5.08, -9.98, 21.7], [-3.63, -13.03, 22.28], [-5.15, -12.57, 23.22], [-5.07, -9.74, 23.41], [-3.63, -8.86, 23.76], [-5.09, -14.12, 24.07], [-5.1, -11.24, 24.2], [-3.63, -14.72, 23.43], [-2.18, -7.83, 6.72], [-6.53, -11.4, 6.54], [-6.53, -8.63, 6.66], [-7.98, -13.8, 6.85], [-6.53, -12.86, 7.25], [-6.53, -10.19, 7.62], [-2.18, -9.92, 8.57], [-6.53, -12.85, 9.01], [-7.98, -12.78, 9.95], [-2.18, -9.79, 10.31], [-6.53, -8.96, 10.75], [-7.98, -14.18, 10.97], [-2.18, -11.39, 10.97], [-6.53, -14.98, 11.46], [-7.98, -11.61, 12.7], [-6.53, -7.6, 13.18], [-6.53, -12.42, 13.2], [-2.18, -10.03, 13.4], [-6.53, -9.19, 13.85], [-6.53, -13.82, 14.22], [-7.98, -13.79, 15.17], [-6.53, -9.0, 15.57], [-2.18, -8.97, 16.52], [-7.98, -13.6, 16.89], [-6.53, -12.77, 17.34], [-2.18, -10.37, 17.54], [-7.98, -15.19, 17.56], [-6.53, -11.18, 18.04], [-2.18, -7.81, 19.28], [-6.53, -11.41, 19.74], [-6.53, -8.63, 19.75], [-7.98, -13.84, 20.03], [-6.53, -12.97, 20.47], [-6.53, -10.02, 20.76], [-2.18, -9.98, 21.7], [-6.53, -12.69, 22.17], [-7.91, -12.57, 23.22], [-2.19, -9.74, 23.41], [-6.53, -8.88, 23.9], [-7.97, -14.12, 24.07], [-2.16, -11.24, 24.2], [-6.53, -14.96, 24.67], [-3.63, -8.42, 36.72], [-2.16, -5.89, 36.42], [-6.53, -8.4, 36.42], [-5.09, -5.89, 36.42], [-3.63, -5.03, 34.06], [-5.05, -7.58, 34.09], [-6.53, -5.0, 34.09], [-2.2, -7.58, 34.09], [-6.53, -6.72, 31.64], [-2.18, -9.25, 31.64], [-3.63, -6.72, 31.64], [-5.08, -9.25, 31.64], [-3.63, -8.42, 29.2], [-2.22, -5.86, 29.14], [-6.53, -8.43, 29.1], [-5.04, -5.86, 29.14], [-3.63, -4.61, 26.02], [-5.08, -7.52, 26.76], [-3.63, -10.12, 26.85], [-2.18, -7.52, 26.76], [-6.54, -13.49, 36.72], [-5.07, -10.96, 36.42], [-3.63, -13.47, 36.42], [-2.19, -10.96, 36.42], [-6.53, -10.1, 34.06], [-7.95, -12.65, 34.09], [-3.63, -10.07, 34.09], [-5.11, -12.65, 34.09], [-3.63, -11.78, 31.64], [-5.08, -14.32, 31.64], [-6.53, -11.78, 31.64], [-7.98, -14.32, 31.64], [-6.53, -13.43, 29.27], [-5.1, -10.91, 29.17], [-3.63, -13.5, 29.23], [-2.16, -10.91, 29.17], [-6.53, -10.37, 26.17], [-8.03, -12.64, 26.92], [-3.63, -0.06, 26.94], [-5.03, -12.65, 26.92], [-0.73, -3.36, 36.72], [-5.07, -0.83, 36.42], [-3.63, -3.34, 36.42], [-2.19, -0.83, 36.42], [-0.72, 0.03, 34.06], [-2.15, -2.52, 34.09], [-6.53, -15.13, 34.09], [-5.11, -2.52, 34.09], [-3.63, -1.65, 31.64], [-5.08, -4.19, 31.64], [-0.73, -1.65, 31.64], [-2.18, -4.19, 31.64], [-0.73, -3.38, 29.27], [-5.1, -0.78, 29.24], [-3.63, -3.36, 29.17], [-2.15, -0.78, 29.24], [-3.63, -15.1, 26.53], [-2.15, -2.39, 26.93], [-6.53, -5.02, 26.87], [-5.11, -2.39, 26.93]], "largest_force_eV_per_A": 0.061}, "notes_on_the_results": {"warnings": ["The slab of Si₃N₄ carries a field, by which its levels are put 0.14 eV higher at the interface than in its middle. The values are less sure for that.", "Alone, the slab of Si₃N₄ has states deep in its gap, as a face that isn't fully reconstructed does. Its bare levels, the dipole and the work may therefore be far from a real surface's, and so may the line-up where the crystals hardly bond.", "The joined cell has rearranged, moving an atom of Si in Si₃N₄ by 1.2 Å, and another search could end elsewhere."]}, "run_times": ["structure search with the learned potential PET-MAD and D3 (228 atoms): 804 s on 16 vCPUs (AMD EPYC).", "r²SCAN+rVV10 potentials and edges of a bulk crystal in our DFT code (14 atoms): 7 s on 16 vCPUs (AMD EPYC).", "HSE06 band edges of a bulk crystal in our DFT code (14 atoms): 12 s on 16 vCPUs (AMD EPYC).", "r²SCAN+rVV10 relaxation of a slab in our DFT code, 3 runs (60 to 228 atoms): 178 to 2,196 s each on 16 vCPUs (Intel Xeon).", "r²SCAN+rVV10 single point of a slab in our DFT code, 3 runs (60 to 228 atoms): 94 to 760 s each on 16 vCPUs (Intel Xeon)."]}